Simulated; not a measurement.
{"formula": "Ba2BN2F", "space_group": "Pnma", "property": "orbital make-up of the electronic states", "method": {"name": "r²SCAN, with Löwdin's projections of the states", "program": "our DFT code", "known_error": "In our tests on 61 crystals, our DFT code and VASP agreed within 0.05 eV on a centre and 1 point on a share nine times in ten, but another choice of orbitals often changes a share by 10 to 60% of itself, and typically moves a centre by 0.1 eV, or by 0.3 for an early metal's d and 0.7 for a metal's p."}, "notes": ["Our DFT code projects the states on free atoms' orbitals, made orthogonal by Löwdin's method, and our own script averages over energy, so counts and shares are approximate.", "A shell's centre is the mean energy of the middle 80% of its filled states, over all its element's atoms, and its marks are the means around their 10% and 90% points. Its count includes its share of the bonds, so a formally empty shell has one too.", "What a shell has below the lowest energy that is counted, as in the 2s bands of N, O and F, is left out, so its count can be short.", "Energies are from the valence-band top, and states are counted down to −12 eV, or −17 for Ba 5p. A shell may have gaps between its marks, so its centre is a mean and needn't be a level. Weight in a distant band can pull a mark far out, and the centre too.", "The shares of the highest filled and the lowest empty state are means over any states that are degenerate with them. Those within 0.3 eV can differ, since a flatter band nearby can outweigh that state.", "The rest of the states lies in shells that aren't named, such as most elements' outer s, or in no orbital, as between the atoms. Most metals' empty p shells aren't projected on, so their neighbours' counts and shares take in part of that weight.", "The empty d shell of Ba is projected on for the shares, and not for the counts.", "The d shell of Ba is wide enough to take in part of the neighbours' states, so its weight in the filled states can be too high.", "These states are calculated without spin–orbit coupling, which would split Ba 5p.", "The remaining notes are on the crystal's structure and ground state.", "The gap in r²SCAN is typically 20 to 30% too narrow, by our tests."], "structure": {"cell": {"a": 10.607, "b": 4.192, "c": 10.536}, "sites": [["Ba", "4c", 0.0287, 0.25, 0.1654], ["Ba", "4c", 0.1777, 0.25, 0.5144], ["B", "4c", 0.2226, 0.25, 0.8299], ["N", "4c", 0.1422, 0.25, 0.9293], ["N", "4c", 0.3111, 0.25, 0.7397], ["F", "4c", 0.4495, 0.25, 0.0949]], "relaxed_in": "r²SCAN", "starting_structure": "a guess, made by putting other elements into another crystal's structure, and relaxing or resizing it with learned potentials"}, "values": {"filled_shells": {"Ba 5p": {"electrons_per_atom": 5.9, "centre_eV": -11.8, "lower_mark_eV": -12.3, "upper_mark_eV": -10.9}, "B 2p": {"electrons_per_atom": 1.6, "centre_eV": -2.62, "lower_mark_eV": -4.6, "upper_mark_eV": -2.3}, "N 2p": {"electrons_per_atom": 4.5, "centre_eV": -1.9, "lower_mark_eV": -3.7, "upper_mark_eV": -0.3}, "F 2p": {"electrons_per_atom": 5.7, "centre_eV": -4.77, "lower_mark_eV": -5.0, "upper_mark_eV": -4.5}}, "shares_within_0.3_eV_of_the_valence_band_top_percent": {"N 2p": 86, "Ba 5d": 9, "the rest": 5}, "shares_within_0.3_eV_of_the_conduction_band_bottom_percent": {"Ba 5d": 81, "N 2p": 7, "B 2p": 5, "F 2p": 1, "the rest": 6}, "shares_of_the_highest_filled_state_percent": {"N 2p": 93, "Ba 5d": 3, "the rest": 4}, "shares_of_the_lowest_empty_state_percent": {"Ba 5d": 93, "F 2p": 2, "N 2p": 2, "the rest": 3}}, "ground_state": {"method": "r²SCAN", "program": "our DFT code", "energy_above_hull_meV_per_atom": 0, "magnetic_order": "none"}, "notes_on_the_results": {"notes": ["The highest energy at which Ba 5p holds most of the states is −11.34 eV, and the next band begins 6.25 eV above that."]}, "run_times": {"this_property": ["Our DFT code, r²SCAN single point with density of states, 2 runs (24 atoms, 54 k-points, 468-point k-mesh for the density of states): 50 to 53 s each on 16 vCPUs (AMD EPYC).", "Of these, the runs added for the analysis of the shells (methods run: r²SCAN) used 14 vCPU-minutes.", "Of these, the runs added for the analysis of the band edges (methods run: r²SCAN) used 13 vCPU-minutes.", "A calculation may also rest on runs that weren't added for it."]}}